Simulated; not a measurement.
{"material": "Fm-3m CaF₂(110) on Pmc2₁ AlGaN₂(100) [wurtzite (11-20)]", "family": "junctions of semiconductors and insulators", "design": {"substrate": "AlGaN2", "film": "CaF2", "fit": 1}, "method": "One abrupt interface between two stoichiometric slabs in vacuum, at 0 K, with the film strained to the substrate. Indices are on the axes of each space group's standard setting. Each crystal was relaxed beforehand in r²SCAN+rVV10 in VASP. The learned potential PET-MAD ranked its faces and endings, and with D3 chose the arrangement, and but for magnetic metals and some other magnets set the film's thinning and inner displacements and each slab's far face, which DFT holds as they are. r²SCAN+rVV10 in our DFT code (PAW, 480 eV, dipole correction) relaxed up to 6 Å on each side of the interface, and the same atoms of each slab alone, for up to three pairs of endings. The values are those of the pair with the highest work of separation less the cost of its two cuts, which is the potential's less what the bare slabs gain in DFT. Band edges are those of the unstrained bulk crystals in HSE06, plus any spin–orbit shift from r²SCAN in VASP, lined up by the atoms' potentials in each slab's middle, and followed to the interface along any field there.", "check_against_measurements": {"summary": "The valence offsets were compared with published measurements on 103 pairs, whatever face was measured, and the conduction offsets on 40, many of them derived from measured gaps. They were 0.91 and 0.93 eV off (root mean square). Half of the valence offsets were within 0.38 eV, but 19 missed by over 1 eV, and the worst by 3.9 eV. Sorted afterwards, those with a face that is said to be made neutral by a partly filled plane, or with a warning of a field, did no better than predicting no change, and those with a gap of over 6 eV were about 1.2 eV off. The work and the dipole are unchecked. About a fifth of the library was added after this comparison: most of its magnets, ordered alloys and semimetals, every crystal of over 24 atoms, and those with Pr, Nd or a noble gas.", "properties": {"valence offset": {"bar": "missed, with a mean error in a change of 0.92 eV, against a bar of 0.35 and 1.76 for predicting no change", "least_change_taken_as_resolved": "0.95 eV"}, "conduction offset": {"bar": "missed, with a mean error in a change of 0.70 eV, against a bar of 0.35 and 1.42 for predicting no change", "least_change_taken_as_resolved": "0.95 eV"}}}, "known_limit": "Our DFT code often warns that a k-mesh, which is shifted off Γ, lacks the crystal's symmetry. For 107 bulk crystals with that warning, the HSE06 gaps were within 0.1 eV of VASP's. Its effect on the slabs is untested.", "warnings": ["Under this face, AlGaN₂'s ordered cell has planes with unlike shares of Ga and Al, where a random alloy's are alike. So its bare levels and the values belong to this ordering and ending, and needn't be the alloy's.", "AlGaN₂ is a small ordered cell, which stands for a crystal whose mixed atoms are usually disordered. Its gap and band edges may differ from a random one's by a few tenths of an eV.", "Nothing tests how far the two crystals would react in time, or whether this interface could be grown. Other faces, endings or oxygen contents can give very different values."], "caution": "Some of these results are doubtful; see the notes after them.", "substrate": {"formula": "AlGaN2", "space_group": "Pmc2_1", "lattice_lengths_A": [3.141, 5.435, 5.088], "face": "(100)", "cells_in_the_ending": 1, "outer_planes_before_relaxing": "Al₂N₂, Ga₂N₂ at 1.6 Å", "on_the_relaxed_bare_face": "each element's outermost atom lies at a depth of 0.0 Å for N, 0.2 Å for Al and 1.5 Å for Ga", "hse06_gap_eV": 4.39, "r2scan_rvv10_gap_without_spin_orbit_coupling_eV": 3.55, "spin_orbit_coupling_included": true, "bare_ionisation_energy_eV": 6.69, "bare_electron_affinity_eV": 2.3}, "film": {"formula": "CaF2", "space_group": "Fm-3m", "lattice_lengths_A": [5.427, 5.427, 5.427], "face": "(110)", "cells_in_the_ending": 1, "outer_planes_before_relaxing": "CaF₂, CaF₂ at 1.9 Å", "on_the_relaxed_bare_face": "each element's outermost atom lies at a depth of 0.0 Å for F and 0.2 Å for Ca", "note": "The lattice lengths are the unstrained crystal's, and the bare levels the strained film's.", "hse06_gap_eV": 9.49, "r2scan_rvv10_gap_without_spin_orbit_coupling_eV": 7.94, "spin_orbit_coupling_included": false, "bare_ionisation_energy_eV": 8.8, "bare_electron_affinity_eV": -0.69}, "fit": "4 cells of CaF₂(110) on 3 of AlGaN₂(100), with [001] along [010], in 83.0 Å² and 264 atoms; the film is strained by +0.1% and −0.6% in the plane and +0.3% along its normal", "values": {"valence_offset_eV": -4.33, "conduction_offset_eV": 0.77, "work_of_separation_J_per_m2": 1.52, "shortest_distance_across_A": 1.76, "interface_dipole_eV": -2.22, "alignment": "straddling (type I), with the lower conduction edge in AlGaN₂ and the higher valence edge in AlGaN₂"}, "standard_errors": {}, "definitions": {"valence_offset_eV": "The film's valence edge less the substrate's.", "conduction_offset_eV": "The film's conduction edge less the substrate's.", "work_of_separation_J_per_m2": "The energy to part the interface into two relaxed slabs, with the film still strained.", "shortest_distance_across_A": "The shortest distance between an atom of the substrate and one of the film.", "interface_dipole_eV": "How far joining raises the film's levels against the substrate's, from where a common vacuum level puts them."}, "search": ["the learned potential PET-MAD, with D3's dispersion, relaxed 32 placings of 2 pairs of endings, and has a work of separation of 1.69 J/m² for this one", "AlGaN₂ ends, before relaxing and in one cell of its face, in Al₂N₂, Ga₂N₂ at 1.6 Å", "CaF₂ ends, before relaxing and in one cell of its face, in CaF₂, CaF₂ at 1.9 Å", "AlGaN₂'s indices are on its ordered cell's axes, and its (100) is the (11-20) face of its parent wurtzite"], "other_endings": ["in the same DFT with AlGaN₂ ending in Ga₂N₂, Al₂N₂ at 1.6 Å, which ranks 0.67 J/m² behind: valence offset −3.21 eV, conduction offset +1.89 eV, dipole −1.38 eV and work of separation 0.85 J/m², with a bare ionisation energy of 6.97 eV for AlGaN₂ and F–Ga nearest across (its joined cell's furthest atom, of F, moved 0.71 Å)"], "bonding": "shortest distance across 1.76 Å (F–Al, the film's atom first); contacts within 1.17 times their covalent radii and 0.7 Å of both atoms' shortest: F–Al 7.2 per nm² at 1.76–1.87 Å, Ca–N 4.8 per nm² at 2.37–2.55 Å", "structure": {"cell_A": [[0.0, 5.435, 0.0], [-15.263, 0.0, 0.0], [0.0, 0.0, 50.4]], "symbols": "Ga Ga N N Al Al N N Ga Ga N N Al Al N N Ga Ga N N Al Al N N Ga Ga N N Al Al N N Ga Ga N N Al Al N N Ga Ga N N Al Al N N Ga Ga N N Al Al N N Ga Ga N N Al Al N N Ga Ga N N Al Al N N Ga Ga N N Al Al N N Ga Ga N N Al Al N N Ga Ga N N Al Al N N Ga Ga N N Al Al N N Ga Ga N N Al Al N N Ga Ga N N Al Al N N Ga Ga N N Al Al N N Ga Ga N N Al Al N N Ga Ga N N Al Al N N Ca F F Ca F F Ca F F Ca F F Ca F F Ca F F Ca F F Ca F F Ca F F Ca F F Ca F F Ca F F Ca F F Ca F F Ca F F Ca F F Ca F F Ca F F Ca F F Ca F F Ca F F Ca F F Ca F F Ca F F Ca F F Ca F F Ca F F Ca F F Ca F F Ca F F Ca F F Ca F F Ca F F Ca F F Ca F F Ca F F Ca F F Ca F F Ca F F Ca F F", "substrate_atoms": 144, "positions_from_the_learned_potential_A": [[-5.21, 4.7, 7.14], [-7.75, 0.74, 7.14], [-7.02, 4.48, 6.97], [-9.56, 0.95, 6.97], [-7.63, 3.6, 8.47], [-5.08, 1.84, 8.47], [-9.52, 3.59, 8.5], [-6.97, 1.85, 8.5], [-5.09, 4.53, 10.1], [-7.63, 0.91, 10.1], [-7.05, 4.48, 10.07], [-9.6, 0.95, 10.07], [-7.63, 3.62, 11.65], [-5.09, 1.82, 11.65], [-9.53, 3.58, 11.65], [-6.98, 1.85, 11.65], [-5.09, 4.52, 13.22], [-7.63, 0.92, 13.22], [-7.05, 4.49, 13.22], [-9.6, 0.94, 13.22], [-7.63, 3.62, 14.79], [-5.09, 1.82, 14.79], [-9.52, 3.58, 14.79], [-6.98, 1.85, 14.79], [-5.09, 4.52, 16.36], [-7.63, 0.92, 16.36], [-7.05, 4.49, 16.36], [-9.6, 0.94, 16.36], [-7.63, 3.62, 17.93], [-5.09, 1.82, 17.93], [-9.52, 3.58, 17.93], [-6.98, 1.85, 17.93], [-5.08, 4.52, 19.51], [-7.63, 0.92, 19.49], [-7.04, 4.5, 19.48], [-9.59, 0.95, 19.49], [-7.62, 3.63, 21.06], [-5.08, 1.83, 21.07], [-9.52, 3.62, 21.08], [-6.97, 1.86, 21.03], [-5.06, 4.56, 22.72], [-7.62, 0.91, 22.61], [-7.03, 4.5, 22.62], [-9.57, 1.01, 22.63], [-7.7, 3.54, 24.08], [-5.19, 2.04, 24.1], [-9.54, 3.79, 24.26], [-7.01, 1.85, 24.1], [-0.12, 4.7, 7.14], [-2.66, 0.74, 7.14], [-1.93, 4.48, 6.97], [-4.47, 0.95, 6.97], [-2.54, 3.6, 8.47], [-15.26, 1.84, 8.47], [-4.43, 3.59, 8.5], [-1.88, 1.85, 8.5], [-0.0, 4.53, 10.1], [-2.55, 0.91, 10.1], [-1.97, 4.48, 10.07], [-4.51, 0.95, 10.07], [-2.55, 3.62, 11.65], [-0.0, 1.82, 11.65], [-4.44, 3.58, 11.65], [-1.89, 1.85, 11.65], [-0.0, 4.52, 13.22], [-2.55, 0.92, 13.22], [-1.96, 4.49, 13.22], [-4.51, 0.94, 13.22], [-2.54, 3.62, 14.79], [-0.0, 1.82, 14.79], [-4.43, 3.58, 14.79], [-1.89, 1.85, 14.79], [-0.0, 4.52, 16.36], [-2.55, 0.92, 16.36], [-1.96, 4.49, 16.36], [-4.51, 0.94, 16.36], [-2.54, 3.62, 17.93], [-0.0, 1.82, 17.93], [-4.43, 3.58, 17.93], [-1.89, 1.85, 17.93], [-15.26, 4.52, 19.49], [-2.54, 0.9, 19.5], [-1.96, 4.48, 19.49], [-4.5, 0.94, 19.5], [-2.54, 3.59, 21.06], [-15.25, 1.81, 21.06], [-4.44, 3.6, 21.08], [-1.89, 1.81, 21.08], [-15.25, 4.53, 22.61], [-2.54, 0.83, 22.66], [-1.94, 4.42, 22.63], [-4.5, 0.98, 22.67], [-2.53, 3.37, 24.08], [-0.07, 1.9, 24.08], [-4.32, 3.66, 24.25], [-1.9, 1.65, 24.26], [-10.3, 4.7, 7.14], [-12.84, 0.74, 7.14], [-12.1, 4.48, 6.97], [-14.65, 0.95, 6.97], [-12.72, 3.6, 8.47], [-10.17, 1.84, 8.47], [-14.61, 3.59, 8.5], [-12.06, 1.85, 8.5], [-10.18, 4.53, 10.1], [-12.72, 0.91, 10.1], [-12.14, 4.48, 10.07], [-14.68, 0.95, 10.07], [-12.72, 3.62, 11.65], [-10.18, 1.82, 11.65], [-14.61, 3.58, 11.65], [-12.07, 1.85, 11.65], [-10.18, 4.52, 13.22], [-12.72, 0.92, 13.22], [-12.14, 4.49, 13.22], [-14.68, 0.94, 13.22], [-12.72, 3.62, 14.79], [-10.18, 1.82, 14.79], [-14.61, 3.58, 14.79], [-12.06, 1.85, 14.79], [-10.18, 4.52, 16.36], [-12.72, 0.92, 16.36], [-12.14, 4.49, 16.36], [-14.68, 0.94, 16.36], [-12.72, 3.62, 17.93], [-10.18, 1.82, 17.93], [-14.61, 3.58, 17.93], [-12.06, 1.85, 17.93], [-10.17, 4.53, 19.5], [-12.71, 0.91, 19.51], [-12.13, 4.49, 19.5], [-14.67, 0.94, 19.48], [-12.71, 3.61, 21.07], [-10.18, 1.85, 21.06], [-14.6, 3.58, 21.03], [-12.07, 1.84, 21.08], [-10.17, 4.6, 22.66], [-12.69, 0.88, 22.72], [-12.13, 4.46, 22.67], [-14.66, 0.94, 22.62], [-12.82, 3.4, 24.1], [-10.16, 2.07, 24.08], [-14.64, 3.59, 24.1], [-11.95, 1.79, 24.25], [-9.06, 2.71, 43.24], [-7.15, 4.01, 43.43], [-7.15, 1.42, 43.43], [-7.16, 5.43, 41.57], [-9.06, 1.35, 41.47], [-9.06, 4.08, 41.46], [-9.06, 2.72, 39.54], [-7.16, 4.08, 39.58], [-7.16, 1.35, 39.58], [-7.16, 5.43, 37.64], [-9.06, 1.36, 37.64], [-9.06, 4.07, 37.64], [-9.06, 2.72, 35.72], [-7.16, 4.08, 35.72], [-7.16, 1.35, 35.72], [-7.16, 5.43, 33.8], [-9.06, 1.36, 33.8], [-9.06, 4.07, 33.8], [-9.06, 2.72, 31.87], [-7.16, 4.08, 31.87], [-7.16, 1.35, 31.87], [-7.13, 0.05, 29.96], [-9.1, 1.35, 29.88], [-9.04, 4.06, 29.91], [-9.3, 2.76, 28.08], [-6.19, 5.03, 27.89], [-7.25, 2.06, 27.89], [-7.25, 0.63, 26.16], [-9.43, 1.5, 25.68], [-8.86, 4.84, 27.25], [-12.88, 2.71, 43.24], [-10.97, 4.01, 43.43], [-10.97, 1.42, 43.43], [-10.97, 5.43, 41.57], [-12.88, 1.35, 41.47], [-12.88, 4.08, 41.46], [-12.88, 2.72, 39.54], [-10.97, 4.08, 39.58], [-10.97, 1.35, 39.58], [-10.97, 5.43, 37.64], [-12.88, 1.36, 37.64], [-12.88, 4.07, 37.64], [-12.88, 2.72, 35.72], [-10.97, 4.08, 35.72], [-10.97, 1.35, 35.72], [-10.97, 5.43, 33.8], [-12.88, 1.36, 33.8], [-12.88, 4.07, 33.8], [-12.88, 2.72, 31.87], [-10.97, 4.08, 31.87], [-10.97, 1.35, 31.87], [-11.01, 5.38, 29.96], [-12.85, 1.33, 30.03], [-12.93, 3.97, 29.91], [-12.89, 2.45, 28.05], [-11.18, 3.93, 27.99], [-11.01, 1.22, 27.89], [-10.74, 5.18, 26.08], [-14.54, 1.4, 25.56], [-12.64, 4.07, 25.79], [-1.43, 2.71, 43.24], [-14.78, 4.01, 43.43], [-14.79, 1.42, 43.43], [-14.79, 5.43, 41.57], [-1.43, 1.35, 41.47], [-1.43, 4.08, 41.46], [-1.43, 2.72, 39.54], [-14.79, 4.08, 39.58], [-14.79, 1.35, 39.58], [-14.79, 5.43, 37.64], [-1.43, 1.36, 37.64], [-1.43, 4.07, 37.64], [-1.43, 2.72, 35.72], [-14.79, 4.08, 35.72], [-14.79, 1.35, 35.72], [-14.79, 5.43, 33.8], [-1.43, 1.36, 33.8], [-1.43, 4.07, 33.8], [-1.43, 2.72, 31.87], [-14.79, 4.08, 31.87], [-14.79, 1.35, 31.87], [-14.76, 5.38, 29.96], [-1.4, 1.37, 29.91], [-1.46, 4.08, 29.88], [-1.67, 2.67, 28.08], [-14.88, 3.37, 27.89], [-13.83, 0.41, 27.89], [-14.89, 4.8, 26.16], [-1.24, 0.59, 27.25], [-1.79, 3.94, 25.68], [-5.25, 2.71, 43.24], [-3.34, 4.01, 43.43], [-3.34, 1.42, 43.43], [-3.34, 5.43, 41.57], [-5.25, 1.35, 41.47], [-5.25, 4.08, 41.46], [-5.25, 2.72, 39.54], [-3.34, 4.08, 39.58], [-3.34, 1.35, 39.58], [-3.34, 5.43, 37.64], [-5.25, 1.36, 37.64], [-5.25, 4.07, 37.64], [-5.25, 2.72, 35.72], [-3.34, 4.08, 35.72], [-3.34, 1.35, 35.72], [-3.34, 5.43, 33.8], [-5.25, 1.36, 33.8], [-5.25, 4.07, 33.8], [-5.25, 2.72, 31.87], [-3.34, 4.08, 31.87], [-3.34, 1.35, 31.87], [-3.38, 0.05, 29.96], [-5.3, 1.46, 29.91], [-5.22, 4.1, 30.03], [-5.26, 2.98, 28.05], [-3.38, 4.21, 27.88], [-3.55, 1.5, 27.99], [-3.11, 0.26, 26.08], [-5.01, 1.37, 25.8], [-6.91, 4.04, 25.56]], "relaxed_positions_A": [[-5.21, 4.7, 7.14], [-7.75, 0.74, 7.14], [-7.02, 4.48, 6.97], [-9.56, 0.95, 6.97], [-7.63, 3.6, 8.47], [-5.08, 1.84, 8.47], [-9.52, 3.59, 8.5], [-6.97, 1.85, 8.5], [-5.09, 4.53, 10.1], [-7.63, 0.91, 10.1], [-7.05, 4.48, 10.07], [-9.6, 0.95, 10.07], [-7.63, 3.62, 11.65], [-5.09, 1.82, 11.65], [-9.53, 3.58, 11.65], [-6.98, 1.85, 11.65], [-5.09, 4.52, 13.22], [-7.63, 0.92, 13.22], [-7.05, 4.49, 13.22], [-9.6, 0.94, 13.22], [-7.63, 3.62, 14.79], [-5.09, 1.82, 14.79], [-9.52, 3.58, 14.79], [-6.98, 1.85, 14.79], [-5.09, 4.52, 16.36], [-7.63, 0.92, 16.36], [-7.05, 4.49, 16.36], [-9.6, 0.94, 16.36], [-7.63, 3.62, 17.93], [-5.09, 1.82, 17.93], [-9.52, 3.58, 17.93], [-6.98, 1.85, 17.93], [-5.09, 4.52, 19.51], [-7.63, 0.92, 19.49], [-7.04, 4.5, 19.49], [-9.59, 0.96, 19.5], [-7.62, 3.62, 21.06], [-5.08, 1.83, 21.07], [-9.52, 3.62, 21.09], [-6.97, 1.86, 21.04], [-5.06, 4.56, 22.72], [-7.63, 0.91, 22.6], [-7.03, 4.5, 22.63], [-9.58, 1.02, 22.64], [-7.71, 3.53, 24.09], [-5.2, 2.04, 24.1], [-9.54, 3.79, 24.28], [-7.01, 1.85, 24.11], [-0.12, 4.7, 7.14], [-2.66, 0.74, 7.14], [-1.93, 4.48, 6.97], [-4.47, 0.95, 6.97], [-2.54, 3.6, 8.47], [-15.26, 1.84, 8.47], [-4.43, 3.59, 8.5], [-1.88, 1.85, 8.5], [-0.0, 4.53, 10.1], [-2.55, 0.91, 10.1], [-1.97, 4.48, 10.07], [-4.51, 0.95, 10.07], [-2.55, 3.62, 11.65], [-0.0, 1.82, 11.65], [-4.44, 3.58, 11.65], [-1.89, 1.85, 11.65], [-0.0, 4.52, 13.22], [-2.55, 0.92, 13.22], [-1.96, 4.49, 13.22], [-4.51, 0.94, 13.22], [-2.54, 3.62, 14.79], [-0.0, 1.82, 14.79], [-4.43, 3.58, 14.79], [-1.89, 1.85, 14.79], [-0.0, 4.52, 16.36], [-2.55, 0.92, 16.36], [-1.96, 4.49, 16.36], [-4.51, 0.94, 16.36], [-2.54, 3.62, 17.93], [-0.0, 1.82, 17.93], [-4.43, 3.58, 17.93], [-1.89, 1.85, 17.93], [-15.26, 4.52, 19.49], [-2.54, 0.9, 19.5], [-1.96, 4.48, 19.5], [-4.5, 0.94, 19.51], [-2.55, 3.58, 21.06], [-15.25, 1.81, 21.06], [-4.44, 3.6, 21.1], [-1.89, 1.81, 21.09], [-15.26, 4.53, 22.6], [-2.54, 0.83, 22.66], [-1.95, 4.41, 22.64], [-4.5, 0.98, 22.69], [-2.54, 3.36, 24.08], [-0.08, 1.9, 24.09], [-4.33, 3.66, 24.29], [-1.91, 1.64, 24.28], [-10.3, 4.7, 7.14], [-12.84, 0.74, 7.14], [-12.1, 4.48, 6.97], [-14.65, 0.95, 6.97], [-12.72, 3.6, 8.47], [-10.17, 1.84, 8.47], [-14.61, 3.59, 8.5], [-12.06, 1.85, 8.5], [-10.18, 4.53, 10.1], [-12.72, 0.91, 10.1], [-12.14, 4.48, 10.07], [-14.68, 0.95, 10.07], [-12.72, 3.62, 11.65], [-10.18, 1.82, 11.65], [-14.61, 3.58, 11.65], [-12.07, 1.85, 11.65], [-10.18, 4.52, 13.22], [-12.72, 0.92, 13.22], [-12.14, 4.49, 13.22], [-14.68, 0.94, 13.22], [-12.72, 3.62, 14.79], [-10.18, 1.82, 14.79], [-14.61, 3.58, 14.79], [-12.06, 1.85, 14.79], [-10.18, 4.52, 16.36], [-12.72, 0.92, 16.36], [-12.14, 4.49, 16.36], [-14.68, 0.94, 16.36], [-12.72, 3.62, 17.93], [-10.18, 1.82, 17.93], [-14.61, 3.58, 17.93], [-12.06, 1.85, 17.93], [-10.17, 4.53, 19.5], [-12.72, 0.91, 19.51], [-12.13, 4.49, 19.51], [-14.67, 0.94, 19.49], [-12.72, 3.61, 21.07], [-10.18, 1.85, 21.06], [-14.61, 3.58, 21.04], [-12.07, 1.83, 21.1], [-10.18, 4.6, 22.66], [-12.69, 0.88, 22.72], [-12.13, 4.45, 22.69], [-14.66, 0.94, 22.63], [-12.83, 3.39, 24.1], [-10.17, 2.08, 24.08], [-14.65, 3.59, 24.11], [-11.96, 1.77, 24.28], [-9.09, 2.71, 43.16], [-7.19, 4.01, 43.35], [-7.19, 1.42, 43.35], [-7.19, 5.43, 41.49], [-9.1, 1.35, 41.39], [-9.1, 4.08, 41.38], [-9.1, 2.71, 39.46], [-7.19, 4.08, 39.5], [-7.19, 1.35, 39.5], [-7.19, 5.43, 37.56], [-9.1, 1.36, 37.56], [-9.1, 4.07, 37.56], [-9.1, 2.71, 35.64], [-7.19, 4.08, 35.64], [-7.19, 1.35, 35.64], [-7.19, 5.43, 33.71], [-9.1, 1.36, 33.71], [-9.1, 4.07, 33.71], [-9.1, 2.71, 31.79], [-7.19, 4.08, 31.79], [-7.19, 1.35, 31.79], [-7.17, 0.07, 29.84], [-9.14, 1.35, 29.84], [-9.07, 4.05, 29.86], [-9.32, 2.76, 28.01], [-6.18, 5.04, 27.84], [-7.28, 2.03, 27.9], [-7.28, 0.62, 26.13], [-9.43, 1.51, 25.7], [-8.89, 4.88, 27.29], [-12.91, 2.71, 43.16], [-11.0, 4.01, 43.35], [-11.0, 1.42, 43.35], [-11.0, 5.43, 41.49], [-12.91, 1.35, 41.39], [-12.91, 4.08, 41.38], [-12.91, 2.71, 39.46], [-11.0, 4.08, 39.5], [-11.0, 1.35, 39.5], [-11.01, 5.43, 37.56], [-12.91, 1.36, 37.56], [-12.91, 4.07, 37.56], [-12.91, 2.71, 35.64], [-11.01, 4.08, 35.64], [-11.01, 1.35, 35.64], [-11.01, 5.43, 33.71], [-12.91, 1.36, 33.71], [-12.91, 4.07, 33.71], [-12.91, 2.71, 31.79], [-11.01, 4.08, 31.79], [-11.01, 1.35, 31.79], [-11.05, 5.38, 29.85], [-12.89, 1.35, 29.96], [-12.96, 3.99, 29.87], [-12.92, 2.44, 27.92], [-11.2, 3.92, 27.96], [-11.04, 1.23, 27.85], [-10.76, 5.18, 26.04], [-14.58, 1.43, 25.6], [-12.66, 4.06, 25.81], [-1.46, 2.71, 43.16], [-14.82, 4.01, 43.35], [-14.82, 1.42, 43.35], [-14.82, 5.43, 41.49], [-1.46, 1.35, 41.39], [-1.46, 4.08, 41.38], [-1.47, 2.71, 39.46], [-14.82, 4.08, 39.5], [-14.82, 1.35, 39.5], [-14.82, 5.43, 37.56], [-1.47, 1.36, 37.56], [-1.47, 4.07, 37.56], [-1.47, 2.71, 35.64], [-14.82, 4.08, 35.64], [-14.82, 1.35, 35.64], [-14.82, 5.43, 33.71], [-1.47, 1.36, 33.71], [-1.47, 4.07, 33.71], [-1.47, 2.71, 31.79], [-14.82, 4.08, 31.79], [-14.82, 1.35, 31.79], [-14.8, 5.36, 29.84], [-1.43, 1.38, 29.86], [-1.51, 4.08, 29.84], [-1.69, 2.67, 28.01], [-14.91, 3.4, 27.9], [-13.81, 0.39, 27.84], [-14.91, 4.81, 26.13], [-1.26, 0.55, 27.29], [-1.8, 3.93, 25.7], [-5.28, 2.71, 43.16], [-3.37, 4.01, 43.35], [-3.37, 1.42, 43.35], [-3.37, 5.43, 41.49], [-5.28, 1.35, 41.39], [-5.28, 4.08, 41.38], [-5.28, 2.71, 39.46], [-3.37, 4.08, 39.5], [-3.37, 1.35, 39.5], [-3.37, 5.43, 37.56], [-5.28, 1.36, 37.56], [-5.28, 4.07, 37.56], [-5.28, 2.71, 35.64], [-3.37, 4.08, 35.64], [-3.37, 1.35, 35.64], [-3.37, 5.43, 33.71], [-5.28, 1.36, 33.71], [-5.28, 4.07, 33.71], [-5.28, 2.71, 31.79], [-3.37, 4.08, 31.79], [-3.37, 1.35, 31.79], [-3.42, 0.05, 29.85], [-5.33, 1.44, 29.87], [-5.26, 4.08, 29.96], [-5.29, 2.99, 27.92], [-3.4, 4.2, 27.85], [-3.57, 1.51, 27.96], [-3.13, 0.25, 26.04], [-5.03, 1.38, 25.81], [-6.95, 4.0, 25.6]], "largest_force_eV_per_A": 0.073}, "notes_on_the_results": {"warnings": ["The joined cell has rearranged, moving an atom of F in CaF₂ by 1.7 Å, and another search could end elsewhere."]}, "run_times": ["structure search with the learned potential PET-MAD and D3 (264 atoms): 904 s on 16 vCPUs (AMD EPYC).", "r²SCAN+rVV10 potentials and edges of a bulk crystal in our DFT code, 2 runs (3 to 8 atoms): 5 to 9 s each on 16 vCPUs (AMD EPYC, Intel Xeon).", "HSE06 band edges of a bulk crystal in our DFT code, 2 runs (3 to 8 atoms): 5 to 7 s each on 16 vCPUs (AMD EPYC, Intel Xeon).", "r²SCAN+rVV10 relaxation of a slab in our DFT code, 5 runs (120 to 264 atoms): 117 to 1,700 s each on 16 vCPUs (AMD EPYC, Intel Xeon).", "r²SCAN+rVV10 single point of a slab in our DFT code, 5 runs (120 to 264 atoms): 48 to 423 s each on 16 vCPUs (AMD EPYC)."]}